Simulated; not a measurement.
{"formula": "CmIr3P", "space_group": "I4mm", "property": "magnetic ground state among collinear orders", "method": {"name": "r²SCAN", "program": "dft", "known_error": "On compounds of Ce, Yb and the actinides in our tests, it told rightly whether a magnet has a net moment or is an antiferromagnet in 29 of 41, and gave moments to 30 of 43 that have no magnetic order."}, "notes": ["The moments are spins alone, and a site's is that within a sphere whose radius is about 0.4 of its atom's shortest bond.", "A label such as Ir1 counts that element's sites, in the structure's order.", "The values with spin–orbit coupling rest on a further run, with no atom moved and the spins started along c. All the others leave it out.", "The polarisation is averaged over about 0.1 eV.", "Nearly all the compounds of Cm from which the hull is built are copies of like elements' compounds, so a missing competing phase is likelier than usual.", "r²SCAN can choose the wrong magnetic order in a metal."], "caution": "Some of these results are doubtful; see the notes after them.", "values": {"magnetic_order": "ferromagnetic", "kind_of_order_is_decided_in_this_method": false, "net_moment_μB_per_formula_unit": 6.75, "magnetisation_T": 0.93, "site_moments_μB": {"Cm": 6.72, "Ir1": -0.08, "Ir2": -0.06}, "spin_polarisation_at_fermi_level_percent": 36, "with_spin_orbit": {"sizes_of_spin_moments_μB": {"Cm": 6.54}, "net_spin_moment_μB_per_formula_unit": 6.57}, "without_it_on_the_same_k_points": {"sizes_of_spin_moments_μB": {"Cm": 6.72}, "net_spin_moment_μB_per_formula_unit": 6.78}, "list_of_orders": [{"order": "spins opposed in half of the Cm–Cm pairs at 4.00 Å and half at 5.99 Å", "energy_meV_per_magnetic_atom": -0.1}, {"order": "parallel spins", "energy_meV_per_magnetic_atom": 0}, {"order": "spins opposed in 1/4 of the Cm–Cm pairs at 4.00 Å and 1/4 at 5.99 Å", "energy_meV_per_magnetic_atom": 2.7}, {"order": "spins opposed in all of the Cm–Cm pairs at 4.00 Å and half at 5.99 Å", "energy_meV_per_magnetic_atom": 5.1}]}, "structure": {"cell": {"a": 3.996, "c": 10.562}, "sites": [["Cm", "2a", 0, 0, 0], ["Ir", "2a", 0, 0, 0.4194], ["Ir", "4b", 0, 0.5, 0.2452], ["P", "2a", 0, 0, 0.6308]], "relaxed_in": "r²SCAN", "starting_structure": "a guess, made by putting other elements into another crystal's structure, with its cell estimated from like compounds, by learned potentials and a fit to DFT's volumes"}, "ground_state": {"method": "r²SCAN", "program": "dft", "energy_above_hull_meV_per_atom": 0}, "notes_on_the_results": {"notes": ["By their coarse meshes of k-points, the list's energies can be several meV off.", "The magnetic order is undecided, since the lowest states are too close to rank with confidence. One of them has opposed spins and no net moment, and the values are for another.", "This is the lowest state found from five collinear starts. The list's distances and energies, per Cm, are from rougher runs with fewer k-points, on the structure relaxed from parallel spins. With the two compared states relaxed and with the full k-points, the best other state lies 1.5 meV per Cm higher. The list leaves out further states, from +6.7 up."]}}